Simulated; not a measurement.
{"formula": "Ti6Sn2C", "space_group": "P-3m1", "property": "plasma frequency and Fermi velocity", "method": {"name": "r²SCAN", "program": "The DFT code and BoltzTraP2 26.3.1", "known_error": "In our tests on 28 metals, its plasma frequencies missed the measured ones by 13% in the median and were mostly too high, most of all in the magnets Fe and FeSn, at 1.7 and 2.6 times the measured."}, "notes": ["BoltzTraP2 interpolated the bands from 1248 irreducible k-points. The sums over the Fermi surface are at 300 K, without spin–orbit coupling. The plasma frequency is Drude's, unscreened. All electrons are taken to have one mean free path λ, which isn't calculated. Correlations that make electrons heavier are left out.", "These are the figures of the magnetic order that is given, and can change much with that order."], "caution": "The crystal's structure or ground state is in some doubt; see the notes after the results.", "structure": {"cell": {"a": 5.928, "c": 4.868}, "sites": [["Ti", "6i", 0.1647, 0.8353, 0.2561], ["Sn", "2d", "1/3", "2/3", 0.7549], ["C", "1a", 0, 0, 0]], "relaxed_in": "r²SCAN", "starting_structure": "a guess, made by putting other elements into another crystal's structure, and relaxing or resizing it with learned potentials"}, "values": {"plasma_frequency_eV": 0.94, "rms_fermi_velocity_1e5_m_per_s": 1.11, "resistivity_times_mean_free_path_1e-16_ohm_m2": 69.1, "lowest_plasma_frequency_eV": 0.85, "highest_plasma_frequency_eV": 0.98, "resistivity_times_mean_free_path_along_best_axis_1e-16_ohm_m2": 64.9, "resistivity_times_mean_free_path_along_worst_axis_1e-16_ohm_m2": 79.4}, "ground_state": {"method": "r²SCAN", "program": "dft", "energy_above_hull_meV_per_atom": 7, "magnetic_order": "antiferromagnetic", "kind_of_order_is_decided_in_this_method": false}, "notes_on_the_results": {"notes": ["The plasma frequency is 0.98 eV in the ab plane and 0.85 along c, with a root mean square of 0.94. On their own k-mesh, these sums have 0.45 states per eV and atom at the Fermi level.", "The resistivity times λ is 64.9 × 10⁻¹⁶ Ω m² in the ab plane and 79.4 along c, with a harmonic mean of 69.1.", "The remaining notes are on the crystal's structure and ground state.", "Learned potentials relaxed some other structures of this formula and put them higher, and DFT didn't calculate them, so one may still be lower.", "The magnetic order is undecided, since the lowest states are too close to rank with confidence. DFT often gives a metal weak moments that the real one lacks, so this one's may not be real."]}, "run_times": {"this_property": ["r²SCAN single point with band energies, 8 runs (9 atoms, 750 k-points, spin-polarised): from 27 s (bands at 69 k-points) to 68 s (bands at 624 k-points) on 16 vCPUs (AMD EPYC), summing to 6.5 min.", "BoltzTraP2, band interpolation and Boltzmann transport, 4 runs (9 atoms, 12 bands): from 6 s (69 irreducible k-points) to 15 s (1,248 irreducible k-points) on 4 vCPUs (AMD EPYC), summing to 35 s.", "Together these used 1.8 vCPU-hours."]}}